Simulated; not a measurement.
{"material": "Fm-3m Co₂MnAl(100) on I4/mmm Ba₂ZrO₄(001)", "family": "metals on semiconductors and insulators", "design": {"substrate": "Ba2ZrO4", "film": "Co2MnAl", "fit": 1}, "method": "One abrupt interface between two stoichiometric slabs in vacuum, at 0 K, with the film strained to the substrate. Indices are on the axes of each space group's standard setting. Each crystal was relaxed beforehand in r²SCAN+rVV10 in VASP. The learned potential PET-MAD ranked its faces and endings, and with D3 chose the arrangement, and but for magnetic metals and some other magnets set the film's thinning and inner displacements and each slab's far face, which DFT holds as they are. r²SCAN+rVV10 in our DFT code (PAW, 480 eV, dipole correction) relaxed up to 6 Å on each side of the interface, and the same atoms of each slab alone, for up to three pairs of endings. The values are those of the pair with the highest work of separation less the cost of its two cuts, which is the potential's less what the bare slabs gain in DFT. Band edges are those of the unstrained bulk crystals in HSE06, plus any spin–orbit shift from r²SCAN in VASP, lined up by the atoms' potentials in each slab's middle, and followed to the interface along any field there.", "check_against_measurements": {"summary": "The barriers were compared with published measurements on 249 pairs, whatever face was measured and with a pair's two barriers related by its measured gap, and were 0.45 eV off for electrons and 0.53 for holes (root mean square), with the largest misses on wide gaps. Their differences between two substrates under one metal beat predicting none, though for electrons only narrowly without the gaps of over 5 eV, but those between two metals on one substrate didn't: they were 0.44 eV off against 0.38, though 70% of those measured at 0.2 eV or more had the right sign. The works were compared with those of 62 pairs, mostly from liquid drops on ceramics or glass and then raised by 28% (the median by which the solid metals' calculated surface energies exceed their liquids' measured surface tensions), and were 0.76 J/m² too high on average, most of all on nitrides, SiC and diamond, and their differences were worse than predicting none (1.04 against 0.54 J/m²). The dipole is unchecked. Where two metals' barriers were calculated to differ by 0.65 eV or more, the measured difference was typically a third of that, so a ranking of metals is the calculation's, and may not hold in real contacts. The 25 electron barriers that were calculated at 0.6 eV or less, with 1.5 eV or more for holes, were 0.5 eV too low on average. About a fifth of the library was added after this comparison: most of its magnets, ordered alloys and semimetals, every crystal of over 24 atoms, and those with Pr, Nd or a noble gas. Eleven electron barriers with those metals, seven of them Cr's, were then 0.77 eV off, or 0.43 without Cr on BN, which was 2.2 eV too low. Three more were stopped unfinished.", "properties": {"electron barrier": {"bar": "missed, with an error in a change of substrate of 0.63 eV, against a bar of 0.40 and 1.31 for predicting no change", "least_change_taken_as_resolved": "0.65 eV"}, "hole barrier": {"bar": "missed, with an error in a change of substrate of 0.80 eV, against a bar of 0.40 and 1.71 for predicting no change", "least_change_taken_as_resolved": "0.8 eV"}}, "failed": {"a barrier's change between two metals on one substrate": "an error of 0.44 eV, against a bar of 0.40 and 0.38 for predicting no change", "work of separation": "an error in a change of 1.04 J/m², against a bar of 0.45 and 0.54 for predicting no change"}}, "known_limit": "Against measurements of liquid metals on crystals with a gap, this method's works of separation did worse than predicting no change. They are those of ideal, clean faces, and can be many times the measured ones, above all on diamond, SiC and nitrides. Our DFT code often warns that a k-mesh, which is shifted off Γ, lacks the crystal's symmetry. For 107 bulk crystals with that warning, the HSE06 gaps were within 0.1 eV of VASP's. Its effect on the slabs is untested.", "warnings": ["r²SCAN often makes a magnetic metal's moments too large, as it may Co₂MnAl's.", "Nothing tests how far the two crystals would react in time, or whether this interface could be grown. Other faces, endings or oxygen contents can give very different values."], "substrate": {"formula": "Ba2ZrO4", "space_group": "I4/mmm", "lattice_lengths_A": [4.182, 4.182, 13.431], "face": "(001)", "cells_in_the_ending": 1, "outer_planes_before_relaxing": "BaO, ZrO₂ at 2.1 Å", "on_the_relaxed_bare_face": "each element's outermost atom lies at a depth of 0.0 Å for O, 0.1 Å for Ba and 2.1 Å for Zr", "hse06_gap_eV": 4.61, "r2scan_rvv10_gap_without_spin_orbit_coupling_eV": 3.61, "spin_orbit_coupling_included": true, "bare_ionisation_energy_eV": 4.77, "bare_electron_affinity_eV": 0.16}, "film": {"formula": "Co2MnAl", "space_group": "Fm-3m", "lattice_lengths_A": [5.646, 5.646, 5.646], "face": "(100)", "cells_in_the_ending": 1, "outer_planes_before_relaxing": "Co₂, MnAl at 1.4 Å, Co₂ at 2.8 Å", "on_the_relaxed_bare_face": "each element's outermost atom lies at a depth of 0.0 Å for Co, 1.5 Å for Mn and 1.5 Å for Al", "note": "The lattice lengths are the unstrained crystal's, and the bare levels the strained film's.", "bare_work_function_eV": 4.42}, "fit": "1 cell of Co₂MnAl(100) on 1 of Ba₂ZrO₄(001), with [01-1] along [010], in 17.5 Å² and 41 atoms; the film is strained by +4.8% and +4.8% in the plane and −5.2% along its normal", "values": {"electron_barrier_eV": 1.06, "hole_barrier_eV": 3.55, "work_of_separation_J_per_m2": 1.53, "shortest_distance_across_A": 1.93, "interface_dipole_eV": 3.19}, "standard_errors": {}, "definitions": {"electron_barrier_eV": "The substrate's conduction edge less the Fermi level.", "hole_barrier_eV": "The Fermi level less the substrate's valence edge.", "work_of_separation_J_per_m2": "The energy to part the interface into two relaxed slabs, with the film still strained.", "shortest_distance_across_A": "The shortest distance between an atom of the substrate and one of the film.", "interface_dipole_eV": "How far joining raises the film's levels against the substrate's, from where a common vacuum level puts them."}, "search": ["the learned potential PET-MAD, with D3's dispersion, relaxed 32 placings of 2 pairs of endings, and has a work of separation of 1.09 J/m² for this one", "Ba₂ZrO₄ ends, before relaxing and in one cell of its face, in BaO, ZrO₂ at 2.1 Å", "Co₂MnAl ends, before relaxing and in one cell of its face, in Co₂, MnAl at 1.4 Å, Co₂ at 2.8 Å", "the potential has no spin, and was given Ni in place of Co and Cr in place of Mn", "in the search, magnetic Co₂MnAl kept its bulk's structure throughout"], "other_endings": ["in the same DFT with Co₂MnAl ending in MnAl, Co₂ at 1.4 Å, MnAl at 2.8 Å, which ranks 0.76 J/m² behind: electron barrier 0.90 eV, hole barrier 3.71 eV, dipole +2.78 eV and work of separation 0.87 J/m², with a bare work function of 3.84 eV for Co₂MnAl and Mn–O nearest across (its joined cell's furthest atom, of Mn, moved 0.39 Å)"], "bonding": "shortest distance across 1.93 Å (Co–O, the film's atom first); contacts within 1.17 times their covalent radii and 0.7 Å of both atoms' shortest: Co–O 5.7 per nm² at 1.93 Å, Co–Ba 5.7 per nm² at 2.54 Å", "magnetism": ["bulk Co₂MnAl is ferromagnetic, with 0.8 µB on Co and 2.9 µB on Mn and 4.1 µB for each formula unit, which came lowest from 10 collinear starts in VASP's r²SCAN before it was relaxed, by 54 meV for each magnetic atom; longer and non-collinear orders weren't tried, and the real crystal's may differ", "in our DFT code's spheres, which differ from VASP's, its magnetic atoms nearest the interface have 1.1 to 1.9 µB on Co, against 1.9 µB on Co at the bare face; inside the slab they have 2.9 µB on Mn and 0.8 to 0.9 µB on Co", "with spins started as in the bulk, the joined cell has 24.9 µB, and its parts 26.1"], "moments_of_the_structures_atoms_bohr_magnetons": [-0.0, -0.0, 0.0, 0.0, 0.0, -0.0, 0.0, 0.0, 0.0, -0.0, -0.0, 0.0, 0.0, 0.0, 0.0, 0.0, 0.0, 0.0, 0.0, 0.01, 0.04, 3.77, -0.1, 1.14, 1.14, 2.97, -0.11, 0.88, 0.9, 2.94, -0.11, 0.91, 0.85, 2.98, -0.11, 1.03, 1.06, 3.09, -0.09, 1.86, 1.13], "structure": {"cell_A": [[4.182, 0.0, 0.0], [0.0, 4.182, 0.0], [0.0, 0.0, 44.8]], "symbols": "O Ba Zr O O Ba O O Ba Zr O O Ba O O Ba Zr O O Ba O Mn Al Co Co Mn Al Co Co Mn Al Co Co Mn Al Co Co Mn Al Co Co", "substrate_atoms": 21, "positions_from_the_learned_potential_A": [[4.17, 0.0, 6.51], [2.09, 2.09, 6.63], [4.18, 0.0, 8.57], [2.09, 4.18, 8.58], [4.18, 2.09, 8.58], [2.09, 2.09, 10.58], [4.18, 0.01, 10.72], [2.09, 2.09, 13.19], [0.0, 0.0, 13.32], [2.09, 2.09, 15.3], [0.0, 2.09, 15.3], [2.09, 0.0, 15.3], [0.0, 0.0, 17.29], [2.09, 2.09, 17.42], [0.0, 0.0, 19.93], [2.1, 2.09, 20.01], [0.01, 0.0, 22.03], [2.1, 4.18, 22.0], [0.01, 2.09, 22.0], [2.1, 2.09, 23.86], [0.01, 0.0, 24.17], [2.11, 0.0, 38.29], [0.02, 2.1, 38.29], [0.02, 0.0, 36.95], [2.11, 2.1, 36.95], [0.02, 2.1, 35.62], [2.11, 0.0, 35.62], [2.11, 2.1, 34.28], [0.02, 0.0, 34.28], [2.11, 0.0, 32.94], [0.02, 2.1, 32.94], [0.02, 0.0, 31.6], [2.11, 2.1, 31.6], [0.02, 2.1, 30.27], [2.11, 0.0, 30.27], [2.11, 2.1, 28.93], [0.02, 0.0, 28.93], [2.11, 0.0, 27.59], [0.02, 2.1, 27.59], [0.02, 0.0, 26.25], [2.11, 2.1, 26.25]], "relaxed_positions_A": [[4.17, 0.0, 6.51], [2.09, 2.09, 6.63], [4.18, 0.0, 8.57], [2.09, 4.18, 8.58], [4.18, 2.09, 8.58], [2.09, 2.09, 10.58], [4.18, 0.01, 10.72], [2.09, 2.09, 13.19], [0.0, 0.0, 13.32], [2.09, 2.09, 15.3], [0.0, 2.09, 15.3], [2.09, 0.0, 15.3], [0.0, 0.0, 17.29], [2.09, 2.09, 17.42], [-0.0, 0.0, 19.91], [2.09, 2.09, 20.04], [-0.0, 0.0, 22.01], [2.09, 4.18, 22.01], [-0.0, 2.09, 22.0], [2.09, 2.11, 23.99], [-0.0, -0.03, 24.13], [2.09, -0.32, 38.41], [-0.0, 1.77, 38.41], [-0.0, -0.32, 37.08], [2.09, 1.77, 37.08], [-0.0, 1.77, 35.74], [2.09, -0.32, 35.74], [2.09, 1.77, 34.4], [-0.0, -0.32, 34.4], [2.09, -0.32, 33.06], [-0.0, 1.77, 33.06], [-0.0, -0.32, 31.73], [2.09, 1.77, 31.73], [-0.0, 1.78, 30.37], [2.09, -0.33, 30.37], [2.09, 1.75, 29.01], [-0.0, -0.29, 28.99], [2.09, -0.38, 27.64], [-0.0, 1.84, 27.68], [-0.0, -0.04, 26.06], [2.09, 1.6, 26.48]], "largest_force_eV_per_A": 0.063}, "run_times": ["structure search with the learned potential PET-MAD and D3 (41 atoms): 120 s on 16 vCPUs (AMD EPYC).", "r²SCAN+rVV10 potentials and edges of a bulk crystal in our DFT code (7 atoms): 8 s on 16 vCPUs (AMD EPYC).", "HSE06 band edges of a bulk crystal in our DFT code (7 atoms): 9 s on 16 vCPUs (AMD EPYC).", "r²SCAN+rVV10 relaxation of a slab in our DFT code, 4 runs (20 to 41 atoms): 33 to 620 s each on 16 vCPUs (AMD EPYC).", "r²SCAN+rVV10 single point of a slab in our DFT code, 5 runs (20 to 41 atoms): 20 to 427 s each on 16 vCPUs (AMD EPYC).", "r²SCAN+rVV10 relaxation of a slab in our DFT code (41 atoms): 1,750 s on 16 vCPUs (AMD EPYC)."]}